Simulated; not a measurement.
{"material": "Fm-3m Li₂Se(110) on Pm-3m SrMnO₃(110)", "family": "junctions of semiconductors and insulators", "design": {"substrate": "SrMnO3", "film": "Li2Se", "fit": 1}, "method": "One abrupt interface between two stoichiometric slabs in vacuum, at 0 K, with the film strained to the substrate. Indices are on the axes of each space group's standard setting. Each crystal was relaxed beforehand in r²SCAN+rVV10 in VASP. The learned potential PET-MAD ranked its faces and endings, and with D3 chose the arrangement, and but for magnetic metals and some other magnets set the film's thinning and inner displacements and each slab's far face, which DFT holds as they are. r²SCAN+rVV10 in our DFT code (PAW, 480 eV, dipole correction) relaxed up to 6 Å on each side of the interface, and the same atoms of each slab alone, for up to three pairs of endings. The values are those of the pair with the highest work of separation less the cost of its two cuts, which is the potential's less what the bare slabs gain in DFT. Band edges are those of the unstrained bulk crystals in HSE06, plus any spin–orbit shift from r²SCAN in VASP, lined up by the atoms' potentials in each slab's middle, and followed to the interface along any field there.", "check_against_measurements": {"summary": "The valence offsets were compared with published measurements on 103 pairs, whatever face was measured, and the conduction offsets on 40, many of them derived from measured gaps. They were 0.91 and 0.93 eV off (root mean square). Half of the valence offsets were within 0.38 eV, but 19 missed by over 1 eV, and the worst by 3.9 eV. Sorted afterwards, those with a face that is said to be made neutral by a partly filled plane, or with a warning of a field, did no better than predicting no change, and those with a gap of over 6 eV were about 1.2 eV off. The work and the dipole are unchecked. About a fifth of the library was added after this comparison: most of its magnets, ordered alloys and semimetals, every crystal of over 24 atoms, and those with Pr, Nd or a noble gas.", "properties": {"valence offset": {"bar": "missed, with a mean error in a change of 0.92 eV, against a bar of 0.35 and 1.76 for predicting no change", "least_change_taken_as_resolved": "0.95 eV"}, "conduction offset": {"bar": "missed, with a mean error in a change of 0.70 eV, against a bar of 0.35 and 1.42 for predicting no change", "least_change_taken_as_resolved": "0.95 eV"}}}, "known_limit": "Our DFT code often warns that a k-mesh, which is shifted off Γ, lacks the crystal's symmetry. For 107 bulk crystals with that warning, the HSE06 gaps were within 0.1 eV of VASP's. Its effect on the slabs is untested.", "warnings": ["HSE06 can miss a magnet's gap by over 1 eV. It makes those of iron(III)'s and chromium(III)'s oxides too wide, and those of manganese(II)'s compounds too narrow.", "Nothing tests how far the two crystals would react in time, or whether this interface could be grown. Other faces, endings or oxygen contents can give very different values."], "caution": "Some of these results are doubtful; see the notes after them.", "substrate": {"formula": "SrMnO3", "space_group": "Pm-3m", "lattice_lengths_A": [3.789, 3.789, 3.789], "face": "(110)", "cells_in_the_ending": 1, "outer_planes_before_relaxing": "O₂, Sr₂Mn₂O₂ at 1.3 Å, O₄ at 2.7 Å (the cut goes through a plane of O₄, and leaves it partly filled, with O₂)", "on_the_relaxed_bare_face": "each element's outermost atom lies at a depth of 0.0 Å for O, 1.1 Å for Sr and 1.1 Å for Mn", "space_group_note": "The group is that without the spins. The cell was relaxed in a magnetic order of lower symmetry.", "hse06_gap_eV": 1.95, "r2scan_rvv10_gap_without_spin_orbit_coupling_eV": 0.97, "spin_orbit_coupling_included": false, "bare_ionisation_energy_eV": 7.19, "bare_electron_affinity_eV": 5.24}, "film": {"formula": "Li2Se", "space_group": "Fm-3m", "lattice_lengths_A": [5.954, 5.954, 5.954], "face": "(110)", "cells_in_the_ending": 1, "outer_planes_before_relaxing": "Li₂Se, Li₂Se at 2.1 Å", "on_the_relaxed_bare_face": "each element's outermost atom lies at a depth of 0.0 Å for Se and 0.1 Å for Li", "note": "The lattice lengths are the unstrained crystal's, and the bare levels the strained film's.", "hse06_gap_eV": 3.68, "r2scan_rvv10_gap_without_spin_orbit_coupling_eV": 3.4, "spin_orbit_coupling_included": true, "bare_ionisation_energy_eV": 5.8, "bare_electron_affinity_eV": 2.12}, "fit": "3 cells of Li₂Se(110) on 2 of SrMnO₃(110), with [1-1-2] along [001], in 81.2 Å² and 261 atoms; the film is strained by +3.9% and +3.9% in the plane and −1.5% along its normal", "values": {"valence_offset_eV": 0.9, "conduction_offset_eV": 2.63, "work_of_separation_J_per_m2": 0.85, "shortest_distance_across_A": 1.79, "interface_dipole_eV": -0.48, "alignment": "staggered (type II), with the lower conduction edge in SrMnO₃ and the higher valence edge in Li₂Se"}, "standard_errors": {}, "definitions": {"valence_offset_eV": "The film's valence edge less the substrate's.", "conduction_offset_eV": "The film's conduction edge less the substrate's.", "work_of_separation_J_per_m2": "The energy to part the interface into two relaxed slabs, with the film still strained.", "shortest_distance_across_A": "The shortest distance between an atom of the substrate and one of the film.", "interface_dipole_eV": "How far joining raises the film's levels against the substrate's, from where a common vacuum level puts them."}, "search": ["the learned potential PET-MAD, with D3's dispersion, relaxed 32 placings, and has a work of separation of 1.09 J/m² for this one", "SrMnO₃ ends, before relaxing and in one cell of its face, in O₂, Sr₂Mn₂O₂ at 1.3 Å, O₄ at 2.7 Å (the cut goes through a plane of O₄, and leaves it partly filled, with O₂)", "Li₂Se ends, before relaxing and in one cell of its face, in Li₂Se, Li₂Se at 2.1 Å", "the potential has no spin, and was given Ge in place of Mn"], "other_endings": [], "bonding": "shortest distance across 1.79 Å (Li–O, the film's atom first); contacts within 1.17 times their covalent radii and 0.7 Å of both atoms' shortest: Li–O 9.9 per nm² at 1.79–2.08 Å, Se–Mn 2.5 per nm² at 2.52–2.94 Å, Se–Sr 2.5 per nm² at 3.10–3.16 Å", "magnetism": ["bulk SrMnO₃ is antiferromagnetic, with 2.7 µB on Mn, which came lowest from 4 collinear starts in VASP's r²SCAN before it was relaxed, by 11 meV for each magnetic atom; longer and non-collinear orders weren't tried, and the real crystal's may differ", "in our DFT code's spheres, which differ from VASP's, its magnetic atoms nearest the interface have 2.3 to 2.5 µB on Mn, against 2.2 µB on Mn at the bare face; inside the slab they have 2.4 µB on Mn", "SrMnO₃'s cells are counted as magnetic ones, and its slab's moments needn't cancel", "SrMnO₃'s edges leave out spin–orbit coupling", "with spins started as in the bulk, the joined cell has 0.1 µB, and its parts 0.0"], "moments_of_the_structures_atoms_bohr_magnetons": [0.09, -0.09, -0.0, 2.22, 0.0, 0.0, -2.22, -0.0, -0.02, -0.01, 0.02, 0.01, 0.0, 2.35, 0.0, 0.0, -2.35, 0.0, 0.01, -0.01, -0.01, 0.01, 0.0, 2.38, 0.0, -0.0, -2.38, 0.0, -0.01, 0.01, 0.01, -0.01, -0.0, 2.38, 0.0, -0.0, -2.38, 0.0, 0.0, 0.0, -0.0, 0.0, 0.0, 2.39, -0.0, 0.0, -2.38, -0.0, 0.0, 0.0, -0.0, -0.0, -0.0, 2.38, 0.0, -0.0, -2.38, 0.0, -0.01, 0.0, 0.0, -0.0, 0.0, 2.38, -0.0, 0.0, -2.4, -0.0, 0.02, 0.0, -0.0, 0.01, 0.0, 2.31, 0.01, 0.0, -2.34, 0.01, -0.01, 0.0, -0.04, 0.02, 0.0, 2.26, 0.02, 0.0, -2.32, 0.01, -0.04, 0.02, 0.09, -0.09, -0.0, 2.22, 0.0, 0.0, -2.22, -0.0, -0.02, -0.01, 0.02, 0.01, 0.0, 2.35, 0.0, 0.0, -2.35, 0.0, 0.01, -0.01, -0.01, 0.01, 0.0, 2.38, -0.0, -0.0, -2.38, 0.0, -0.01, 0.01, 0.01, -0.01, -0.0, 2.38, 0.0, -0.0, -2.38, 0.0, 0.0, -0.0, -0.0, 0.0, 0.0, 2.38, 0.0, 0.0, -2.39, 0.0, 0.0, 0.0, -0.0, 0.0, 0.0, 2.38, 0.0, 0.0, -2.39, 0.0, -0.0, 0.01, 0.0, -0.01, 0.0, 2.38, 0.0, 0.0, -2.38, 0.0, 0.02, -0.01, -0.02, 0.0, -0.0, 2.35, 0.0, -0.0, -2.34, 0.0, 0.04, -0.06, 0.0, -0.02, -0.0, 2.49, -0.01, -0.0, -2.28, 0.03, -0.08, 0.07, -0.0, 0.0, 0.0, -0.0, 0.0, 0.0, -0.0, 0.0, 0.0, -0.0, 0.0, 0.0, -0.0, -0.0, 0.0, -0.0, 0.0, 0.0, 0.0, -0.0, 0.0, 0.0, 0.0, 0.0, 0.0, 0.0, 0.05, -0.0, -0.0, 0.0, 0.0, 0.0, -0.0, -0.0, -0.0, 0.0, 0.0, 0.0, -0.0, 0.0, -0.0, 0.0, 0.0, 0.0, -0.0, 0.0, -0.0, 0.0, 0.0, 0.0, -0.0, -0.0, -0.0, 0.06, 0.0, 0.0, -0.0, 0.0, -0.0, 0.0, 0.0, 0.0, -0.0, 0.0, -0.0, 0.0, 0.0, 0.0, -0.0, 0.0, -0.0, 0.0, 0.0, 0.0, -0.0, 0.0, -0.01, 0.01, -0.0, -0.0, -0.07], "structure": {"cell_A": [[0.0, 7.577, 0.0], [-10.716, 0.0, 0.0], [0.0, 0.0, 56.0]], "symbols": "O O Sr Mn O Sr Mn O O O O O Sr Mn O Sr Mn O O O O O Sr Mn O Sr Mn O O O O O Sr Mn O Sr Mn O O O O O Sr Mn O Sr Mn O O O O O Sr Mn O Sr Mn O O O O O Sr Mn O Sr Mn O O O O O Sr Mn O Sr Mn O O O O O Sr Mn O Sr Mn O O O O O Sr Mn O Sr Mn O O O O O Sr Mn O Sr Mn O O O O O Sr Mn O Sr Mn O O O O O Sr Mn O Sr Mn O O O O O Sr Mn O Sr Mn O O O O O Sr Mn O Sr Mn O O O O O Sr Mn O Sr Mn O O O O O Sr Mn O Sr Mn O O O O O Sr Mn O Sr Mn O O O Li Li Se Li Li Se Li Li Se Li Li Se Li Li Se Li Li Se Li Li Se Li Li Se Li Li Se Li Li Se Li Li Se Li Li Se Li Li Se Li Li Se Li Li Se Li Li Se Li Li Se Li Li Se Li Li Se Li Li Se Li Li Se Li Li Se Li Li Se Li Li Se Li Li Se Li Li Se Li Li Se", "substrate_atoms": 180, "positions_from_the_learned_potential_A": [[-1.3, 3.79, 6.91], [-1.3, 7.58, 6.91], [-2.55, 1.9, 7.88], [-5.43, 3.79, 8.15], [-5.11, 5.68, 8.08], [-2.55, 5.68, 7.88], [-5.43, 0.0, 8.15], [-5.11, 1.89, 8.08], [-3.84, 7.58, 9.2], [-1.2, 7.58, 9.59], [-3.84, 3.79, 9.2], [-1.2, 3.79, 9.59], [-5.31, 5.68, 10.78], [-2.66, 0.0, 10.74], [-2.67, 1.89, 10.74], [-5.31, 1.89, 10.78], [-2.66, 3.79, 10.74], [-2.67, 5.68, 10.74], [-1.38, 3.79, 12.16], [-4.05, 3.79, 12.03], [-1.38, 0.0, 12.16], [-4.05, 0.0, 12.03], [-2.68, 1.89, 13.44], [-5.36, 3.79, 13.44], [-5.36, 5.68, 13.44], [-2.68, 5.68, 13.44], [-5.36, 0.0, 13.44], [-5.36, 1.89, 13.44], [-4.02, 0.0, 14.78], [-1.34, 0.0, 14.78], [-4.02, 3.79, 14.78], [-1.34, 3.79, 14.78], [-5.36, 5.68, 16.12], [-2.68, 0.0, 16.12], [-2.68, 1.89, 16.12], [-5.36, 1.89, 16.12], [-2.68, 3.79, 16.12], [-2.68, 5.68, 16.12], [-1.34, 3.79, 17.46], [-4.02, 3.79, 17.46], [-1.34, 0.0, 17.46], [-4.02, 0.0, 17.46], [-2.68, 1.89, 18.8], [-5.36, 3.79, 18.8], [-5.36, 5.68, 18.8], [-2.68, 5.68, 18.8], [-5.36, 0.0, 18.8], [-5.36, 1.89, 18.8], [-4.02, 0.0, 20.14], [-1.34, 0.0, 20.14], [-4.02, 3.79, 20.14], [-1.34, 3.79, 20.14], [-5.36, 5.68, 21.48], [-2.68, 0.0, 21.48], [-2.68, 1.89, 21.48], [-5.36, 1.89, 21.48], [-2.68, 3.79, 21.48], [-2.68, 5.68, 21.48], [-1.34, 3.79, 22.82], [-4.02, 3.79, 22.82], [-1.34, 0.0, 22.82], [-4.02, 0.0, 22.82], [-2.68, 1.89, 24.16], [-5.36, 3.79, 24.16], [-5.36, 5.68, 24.16], [-2.68, 5.68, 24.16], [-5.36, 0.0, 24.16], [-5.36, 1.89, 24.16], [-4.07, 7.57, 25.55], [-1.34, 7.55, 25.55], [-4.03, 3.8, 25.6], [-1.36, 3.81, 25.49], [-5.36, 5.69, 26.8], [-2.69, 0.02, 26.84], [-2.7, 1.84, 26.83], [-5.32, 1.9, 26.84], [-2.66, 3.75, 26.88], [-2.74, 5.76, 26.95], [-1.44, 3.75, 28.15], [-4.0, 3.68, 28.4], [-1.34, 0.07, 28.36], [-3.99, 0.18, 28.43], [-2.58, 1.96, 29.74], [-5.48, 3.83, 29.46], [-5.26, 5.7, 29.32], [-2.81, 5.69, 29.46], [-5.5, 0.03, 29.51], [-5.23, 1.95, 29.93], [-0.64, 0.41, 31.11], [-2.13, 4.01, 31.07], [-6.66, 3.79, 6.91], [-6.65, 7.58, 6.91], [-7.9, 1.9, 7.88], [-0.08, 3.79, 8.15], [-10.47, 5.68, 8.08], [-7.9, 5.68, 7.88], [-0.08, 0.0, 8.15], [-10.47, 1.89, 8.08], [-9.2, 7.58, 9.2], [-6.55, 7.58, 9.59], [-9.2, 3.79, 9.2], [-6.56, 3.79, 9.59], [-10.67, 5.68, 10.78], [-8.01, 0.0, 10.74], [-8.03, 1.89, 10.74], [-10.67, 1.89, 10.78], [-8.01, 3.79, 10.74], [-8.03, 5.68, 10.74], [-6.74, 3.79, 12.16], [-9.41, 3.79, 12.03], [-6.74, 0.0, 12.16], [-9.41, 0.0, 12.03], [-8.04, 1.89, 13.44], [0.0, 3.79, 13.44], [0.0, 5.68, 13.44], [-8.04, 5.68, 13.44], [0.0, 0.0, 13.44], [0.0, 1.89, 13.44], [-9.38, 0.0, 14.78], [-6.7, 0.0, 14.78], [-9.38, 3.79, 14.78], [-6.7, 3.79, 14.78], [0.0, 5.68, 16.12], [-8.04, 0.0, 16.12], [-8.04, 1.89, 16.12], [0.0, 1.89, 16.12], [-8.04, 3.79, 16.12], [-8.04, 5.68, 16.12], [-6.7, 3.79, 17.46], [-9.38, 3.79, 17.46], [-6.7, 0.0, 17.46], [-9.38, 0.0, 17.46], [-8.04, 1.89, 18.8], [0.0, 3.79, 18.8], [0.0, 5.68, 18.8], [-8.04, 5.68, 18.8], [0.0, 0.0, 18.8], [0.0, 1.89, 18.8], [-9.38, 0.0, 20.14], [-6.7, 0.0, 20.14], [-9.38, 3.79, 20.14], [-6.7, 3.79, 20.14], [0.0, 5.68, 21.48], [-8.04, 0.0, 21.48], [-8.04, 1.89, 21.48], [0.0, 1.89, 21.48], [-8.04, 3.79, 21.48], [-8.04, 5.68, 21.48], [-6.7, 3.79, 22.82], [-9.38, 3.79, 22.82], [-6.7, 0.0, 22.82], [-9.38, 0.0, 22.82], [-8.04, 1.89, 24.16], [0.0, 3.79, 24.16], [0.0, 5.68, 24.16], [-8.04, 5.68, 24.16], [0.0, 0.0, 24.16], [0.0, 1.89, 24.16], [-9.43, 7.53, 25.61], [-6.7, 7.56, 25.43], [-9.38, 3.82, 25.48], [-6.72, 3.82, 25.52], [-10.71, 5.53, 26.93], [-7.96, 0.03, 26.76], [-8.08, 1.83, 26.76], [-10.69, 1.99, 26.98], [-8.05, 3.74, 26.84], [-8.02, 5.79, 26.97], [-6.65, 3.67, 28.12], [-9.23, 3.78, 28.13], [-6.65, 0.15, 28.09], [-9.37, 0.15, 28.73], [-8.08, 2.02, 29.77], [-0.38, 4.21, 30.94], [-0.04, 5.57, 29.73], [-8.02, 5.64, 29.51], [-0.1, 7.36, 29.63], [-10.32, 2.76, 30.51], [-6.78, 7.46, 30.7], [-6.55, 3.98, 30.86], [-4.77, 1.97, 48.98], [-2.73, 4.86, 48.99], [-3.75, 7.21, 49.09], [-1.07, 3.42, 47.08], [-2.86, 0.89, 47.08], [-3.75, 3.42, 47.13], [-4.65, 2.15, 45.02], [-2.84, 4.7, 45.02], [-3.75, 7.21, 45.0], [-1.07, 3.42, 42.96], [-2.85, 0.9, 42.96], [-3.75, 3.42, 42.96], [-4.64, 2.15, 40.88], [-2.85, 4.69, 40.88], [-3.75, 7.21, 40.88], [-1.07, 3.42, 38.81], [-2.85, 0.9, 38.81], [-3.75, 3.42, 38.81], [-4.61, 2.15, 36.7], [-2.87, 4.71, 36.67], [-3.76, 7.22, 36.71], [-0.99, 3.42, 34.65], [-2.97, 0.97, 34.43], [-3.75, 3.45, 34.61], [-5.71, 2.38, 31.73], [-2.95, 4.67, 32.59], [-3.72, 7.14, 32.36], [-8.35, 4.5, 48.98], [-6.3, 7.38, 48.99], [-7.32, 2.15, 49.09], [-4.64, 5.94, 47.08], [-6.43, 3.42, 47.08], [-7.32, 5.94, 47.13], [-8.22, 4.67, 45.02], [-6.41, 7.22, 45.02], [-7.32, 2.16, 45.0], [-4.64, 5.94, 42.96], [-6.42, 3.43, 42.96], [-7.32, 5.95, 42.96], [-8.22, 4.68, 40.88], [-6.42, 7.21, 40.88], [-7.32, 2.16, 40.88], [-4.64, 5.94, 38.81], [-6.42, 3.43, 38.81], [-7.32, 5.95, 38.81], [-8.17, 4.62, 36.73], [-6.36, 7.19, 36.72], [-7.3, 2.13, 36.85], [-4.65, 5.94, 34.54], [-6.43, 3.28, 34.74], [-7.23, 5.9, 34.7], [-7.53, 4.37, 32.52], [-6.43, 7.4, 32.52], [-7.73, 1.99, 32.99], [-1.2, 7.02, 48.98], [-9.87, 2.33, 48.99], [-0.18, 4.68, 49.09], [-8.21, 0.89, 47.08], [-10.0, 5.94, 47.08], [-0.18, 0.89, 47.13], [-1.08, 7.2, 45.02], [-9.99, 2.17, 45.02], [-0.18, 4.68, 45.0], [-8.22, 0.89, 42.96], [-9.99, 5.95, 42.96], [-0.18, 0.9, 42.96], [-1.07, 7.2, 40.88], [-9.99, 2.16, 40.88], [-0.18, 4.68, 40.88], [-8.22, 0.89, 38.81], [-9.99, 5.95, 38.81], [-0.18, 0.9, 38.81], [-1.18, 7.24, 36.72], [-10.02, 2.2, 36.73], [-0.18, 4.7, 36.78], [-8.31, 0.79, 34.89], [-9.86, 6.19, 34.97], [-0.29, 0.92, 34.73], [-1.14, 7.12, 32.67], [-10.25, 1.69, 32.14], [-10.28, 4.95, 32.92]], "relaxed_positions_A": [[-1.3, 3.79, 6.91], [-1.3, 7.58, 6.91], [-2.55, 1.9, 7.88], [-5.43, 3.79, 8.15], [-5.11, 5.68, 8.08], [-2.55, 5.68, 7.88], [-5.43, 0.0, 8.15], [-5.11, 1.89, 8.08], [-3.84, 7.58, 9.2], [-1.2, 7.58, 9.59], [-3.84, 3.79, 9.2], [-1.2, 3.79, 9.59], [-5.31, 5.68, 10.78], [-2.66, 0.0, 10.74], [-2.67, 1.89, 10.74], [-5.31, 1.89, 10.78], [-2.66, 3.79, 10.74], [-2.67, 5.68, 10.74], [-1.38, 3.79, 12.16], [-4.05, 3.79, 12.03], [-1.38, 0.0, 12.16], [-4.05, 0.0, 12.03], [-2.68, 1.89, 13.44], [-5.36, 3.79, 13.44], [-5.36, 5.68, 13.44], [-2.68, 5.68, 13.44], [-5.36, 0.0, 13.44], [-5.36, 1.89, 13.44], [-4.02, 0.0, 14.78], [-1.34, 0.0, 14.78], [-4.02, 3.79, 14.78], [-1.34, 3.79, 14.78], [-5.36, 5.68, 16.12], [-2.68, 0.0, 16.12], [-2.68, 1.89, 16.12], [-5.36, 1.89, 16.12], [-2.68, 3.79, 16.12], [-2.68, 5.68, 16.12], [-1.34, 3.79, 17.46], [-4.02, 3.79, 17.46], [-1.34, 0.0, 17.46], [-4.02, 0.0, 17.46], [-2.68, 1.89, 18.8], [-5.36, 3.79, 18.8], [-5.36, 5.68, 18.8], [-2.68, 5.68, 18.8], [-5.36, 0.0, 18.8], [-5.36, 1.89, 18.8], [-4.02, 0.0, 20.14], [-1.34, 0.0, 20.14], [-4.02, 3.79, 20.14], [-1.34, 3.79, 20.14], [-5.36, 5.68, 21.48], [-2.68, 0.0, 21.48], [-2.68, 1.89, 21.48], [-5.36, 1.89, 21.48], [-2.68, 3.79, 21.48], [-2.68, 5.68, 21.48], [-1.34, 3.79, 22.82], [-4.02, 3.79, 22.82], [-1.34, 0.0, 22.82], [-4.02, 0.0, 22.82], [-2.68, 1.89, 24.16], [-5.36, 3.79, 24.16], [-5.36, 5.68, 24.16], [-2.68, 5.68, 24.16], [-5.36, 0.0, 24.16], [-5.36, 1.89, 24.16], [-4.03, 7.56, 25.52], [-1.34, 7.57, 25.48], [-4.05, 3.81, 25.52], [-1.35, 3.8, 25.46], [-5.36, 5.69, 26.77], [-2.71, 0.02, 26.81], [-2.68, 1.89, 26.77], [-5.32, 1.89, 26.79], [-2.67, 3.77, 26.85], [-2.66, 5.69, 26.86], [-1.27, 3.72, 28.05], [-3.92, 3.71, 28.26], [-1.3, 0.13, 28.14], [-3.93, 0.06, 28.23], [-2.7, 1.81, 29.53], [-5.48, 3.81, 29.43], [-5.3, 5.65, 29.29], [-2.7, 5.74, 29.37], [-5.48, -0.1, 29.55], [-5.23, 1.91, 29.82], [-1.04, 0.1, 30.89], [-1.87, 3.81, 30.58], [-6.66, 3.79, 6.91], [-6.65, 7.58, 6.91], [-7.9, 1.9, 7.88], [-0.08, 3.79, 8.15], [-10.47, 5.68, 8.08], [-7.9, 5.68, 7.88], [-0.08, 0.0, 8.15], [-10.47, 1.89, 8.08], [-9.2, 7.58, 9.2], [-6.55, 7.58, 9.59], [-9.2, 3.79, 9.2], [-6.56, 3.79, 9.59], [-10.67, 5.68, 10.78], [-8.01, 0.0, 10.74], [-8.03, 1.89, 10.74], [-10.67, 1.89, 10.78], [-8.01, 3.79, 10.74], [-8.03, 5.68, 10.74], [-6.74, 3.79, 12.16], [-9.41, 3.79, 12.03], [-6.74, 0.0, 12.16], [-9.41, 0.0, 12.03], [-8.04, 1.89, 13.44], [0.0, 3.79, 13.44], [0.0, 5.68, 13.44], [-8.04, 5.68, 13.44], [0.0, 0.0, 13.44], [0.0, 1.89, 13.44], [-9.38, 0.0, 14.78], [-6.7, 0.0, 14.78], [-9.38, 3.79, 14.78], [-6.7, 3.79, 14.78], [0.0, 5.68, 16.12], [-8.04, 0.0, 16.12], [-8.04, 1.89, 16.12], [0.0, 1.89, 16.12], [-8.04, 3.79, 16.12], [-8.04, 5.68, 16.12], [-6.7, 3.79, 17.46], [-9.38, 3.79, 17.46], [-6.7, 0.0, 17.46], [-9.38, 0.0, 17.46], [-8.04, 1.89, 18.8], [0.0, 3.79, 18.8], [0.0, 5.68, 18.8], [-8.04, 5.68, 18.8], [0.0, 0.0, 18.8], [0.0, 1.89, 18.8], [-9.38, 0.0, 20.14], [-6.7, 0.0, 20.14], [-9.38, 3.79, 20.14], [-6.7, 3.79, 20.14], [0.0, 5.68, 21.48], [-8.04, 0.0, 21.48], [-8.04, 1.89, 21.48], [0.0, 1.89, 21.48], [-8.04, 3.79, 21.48], [-8.04, 5.68, 21.48], [-6.7, 3.79, 22.82], [-9.38, 3.79, 22.82], [-6.7, 0.0, 22.82], [-9.38, 0.0, 22.82], [-8.04, 1.89, 24.16], [0.0, 3.79, 24.16], [0.0, 5.68, 24.16], [-8.04, 5.68, 24.16], [0.0, 0.0, 24.16], [0.0, 1.89, 24.16], [-9.39, 7.54, 25.55], [-6.71, 7.57, 25.47], [-9.4, 3.83, 25.55], [-6.71, 3.8, 25.47], [-10.71, 5.66, 26.83], [-8.04, 0.01, 26.85], [-8.06, 1.89, 26.79], [-10.69, 1.93, 26.84], [-8.08, 3.78, 26.85], [-7.99, 5.68, 26.92], [-6.62, 3.63, 28.1], [-9.27, 3.77, 28.27], [-6.59, 0.13, 28.08], [-9.27, 0.04, 28.3], [-7.98, 1.89, 29.53], [-0.28, 3.85, 29.71], [-0.04, 5.72, 29.43], [-8.09, 5.63, 29.47], [-0.1, 7.61, 29.45], [-10.58, 1.97, 29.74], [-6.86, 7.4, 30.6], [-6.63, 3.9, 30.76], [-4.83, 1.52, 48.59], [-2.79, 4.41, 48.6], [-3.81, 6.75, 48.7], [-1.13, 2.97, 46.69], [-2.92, 0.44, 46.69], [-3.81, 2.97, 46.74], [-4.71, 1.69, 44.63], [-2.9, 4.24, 44.63], [-3.81, 6.76, 44.61], [-1.13, 2.96, 42.57], [-2.91, 0.45, 42.57], [-3.81, 2.97, 42.57], [-4.7, 1.7, 40.5], [-2.91, 4.24, 40.5], [-3.81, 6.76, 40.5], [-1.13, 2.96, 38.42], [-2.91, 0.45, 38.42], [-3.81, 2.97, 38.42], [-4.67, 1.69, 36.32], [-2.93, 4.25, 36.25], [-3.82, 6.77, 36.27], [-0.98, 2.88, 34.27], [-3.02, 0.56, 34.06], [-3.79, 3.04, 34.08], [-5.68, 2.29, 31.65], [-2.58, 4.21, 32.22], [-3.94, 6.88, 31.97], [-8.4, 4.05, 48.59], [-6.36, 6.93, 48.6], [-7.38, 1.7, 48.7], [-4.7, 5.49, 46.69], [-6.49, 2.97, 46.69], [-7.38, 5.49, 46.74], [-8.28, 4.22, 44.63], [-6.47, 6.77, 44.63], [-7.38, 1.7, 44.61], [-4.7, 5.49, 42.57], [-6.48, 2.97, 42.57], [-7.38, 5.49, 42.57], [-8.27, 4.23, 40.5], [-6.48, 6.76, 40.5], [-7.38, 1.71, 40.5], [-4.7, 5.49, 38.42], [-6.48, 2.97, 38.42], [-7.38, 5.49, 38.42], [-8.26, 4.2, 36.37], [-6.42, 6.77, 36.37], [-7.36, 1.69, 36.45], [-4.74, 5.49, 34.11], [-6.53, 2.9, 34.42], [-7.32, 5.5, 34.35], [-7.71, 4.07, 32.28], [-6.5, 7.1, 32.39], [-7.87, 1.66, 32.68], [-1.26, 6.57, 48.59], [-9.93, 1.88, 48.6], [-0.24, 4.23, 48.7], [-8.27, 0.44, 46.69], [-10.06, 5.49, 46.69], [-0.23, 0.44, 46.74], [-1.14, 6.74, 44.63], [-10.04, 1.72, 44.63], [-0.23, 4.23, 44.61], [-8.27, 0.44, 42.57], [-10.05, 5.5, 42.57], [-0.23, 0.44, 42.57], [-1.13, 6.75, 40.5], [-10.05, 1.71, 40.5], [-0.23, 4.23, 40.5], [-8.27, 0.44, 38.42], [-10.05, 5.5, 38.42], [-0.23, 0.44, 38.42], [-1.21, 6.75, 36.33], [-10.07, 1.72, 36.38], [-0.23, 4.23, 36.3], [-8.42, 0.33, 34.54], [-9.91, 5.56, 34.32], [-0.34, 0.39, 34.31], [-1.05, 6.6, 32.32], [-10.57, 1.57, 31.77], [-10.23, 4.27, 32.07]], "largest_force_eV_per_A": 0.072}, "notes_on_the_results": {"warnings": ["SrMnO₃'s bare levels, and so the dipole, are those of its partly filled plane, and may be far from a real surface's. So may the line-up, where the crystals hardly bond.", "The joined cell has next to no gap in r²SCAN, so the offsets depend on how the states there are filled.", "The joined cell has rearranged, moving an atom of Li in Li₂Se by 1.3 Å, and another search could end elsewhere."]}, "run_times": ["structure search with the learned potential PET-MAD and D3 (261 atoms): 842 s on 16 vCPUs (Intel Xeon).", "r²SCAN+rVV10 potentials and edges of a bulk crystal in our DFT code, 2 runs (3 to 10 atoms): 9 s each on 16 vCPUs (AMD EPYC).", "HSE06 band edges of a bulk crystal in our DFT code, 2 runs (3 to 10 atoms): 5 to 10 s each on 16 vCPUs (AMD EPYC).", "r²SCAN+rVV10 relaxation of a slab in our DFT code, 6 runs (81 to 261 atoms): 45 to 3,741 s each on 16 vCPUs (AMD EPYC, Intel Xeon).", "r²SCAN+rVV10 single point of a slab in our DFT code (261 atoms): 611 s on 60 vCPUs (Intel Xeon).", "r²SCAN+rVV10 single point of a slab in our DFT code, 2 runs (81 to 180 atoms): 39 to 786 s each on 16 vCPUs (Intel Xeon)."]}